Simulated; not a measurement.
{"property": "how strain changes a point defect's energies", "host": "4H-SiC", "formula": "SiC", "defect": "Be on a site of Si paired with F on a site of C", "symbol": "Be_Si–F_C", "method": "Plane-wave PAW DFT, in a supercell of 160 sites with one k-point away from Γ, Gaussian smearing of 0.01 eV and no symmetry, at 0 K and without vibrations, dispersion or spin–orbit coupling. Each charge starts from its own lowest site, structure and spin, which a search of many sites, rebonded shapes and random moves had found in r²SCAN and HSE06, without strain and with an older build. HSE06 relaxed the atoms to 0.005 eV/Å without strain, and to 0.01 at each strain of the series. DD-r²SCAN and r²SCAN each moved the atoms again, without strain. Each method has its own lattice and elastic constants, and its cutoff's middle is 510 eV in HSE06, 570 eV in DD-r²SCAN and 570 eV in r²SCAN. DD-r²SCAN is a dielectric-dependent global hybrid on r²SCAN, whose 15.1% of exact exchange is the inverse of r²SCAN's optical permittivity. G₀W₀ gives only the slope of the host's gap, on r²SCAN's orbitals and lattice and among 6×6×2 k-points. Each relaxed cell was searched for lower electronic states. A strained one starts from the unstrained structure and magnetic order, so another form may come lower under strain. Dipoles come from the stress less the perfect supercell's, averaged over the defect's own symmetry. Charged formation energies have Kumagai and Oba's correction, with r²SCAN's static permittivity and its slope in the strain. Their dipoles take the band edge's own slope, in place of the program's estimated offset.", "known_error": "Against measurements, and as a share of their mean size, HSE06 missed the volumes of 12 dopants in Si, Ge, GaAs and diamond by 20% on average, the pressure shifts of 16 levels in Si, Ge, GaAs and InP by 19%, and the traceless dipoles of 6 defects in Si and diamond by 26%, with every clear sign right. Most of those levels' shifts are largely the band's own. No other host was checked, and so no oxide or nitride.", "definitions": "Strain and stress are positive in tension. The conventional cell's a lies along x and its b in the plane of x and y, and tensors are listed as xx, yy, zz, yz, xz and xy. The elastic dipole is minus the formation energy's slope in the strain, with the atoms' chemical potentials fixed. The relaxation volume is that energy's slope in the pressure, where 1 Å³ is 6.24 meV/GPa. It's the crystal's change of volume at a fixed number of sites. An atom's listed neighbours are only its nearest, and may leave out bonds that are over about a tenth longer. A charged defect's values depend on where its electrons go, and have the Fermi level tied to the valence band's top unless they name the conduction band. Where a strain splits either edge, dipoles and slopes take its mean, while the series takes the highest valence state and the lowest conduction one. Under biaxial strain the crystal is a film on the named plane with a free face, and under uniaxial stress a bar along the named direction with free sides, both by linear elasticity. Slopes are for the printed orientation under each equivalent plane or direction. The series takes at each sign the one that lowers the energy most, as if the defect could turn. Each charge is oriented and turned by itself, so the difference of two charges' printed slopes needn't be a level's. The values hold only for the printed form and its copies under the host's symmetry. Any form on an unlike site or along an unlike bond (basal instead of along c, or the reverse) wasn't strained, though it can lie close in energy and have slopes of the other sign.", "notes": [], "host_crystal": {"space_group": "P6_3mc", "a_b_c_Å": {"HSE06": [3.073, 3.073, 10.056], "DD-r²SCAN": [3.069, 3.069, 10.048], "r²SCAN": [3.078, 3.078, 10.077]}, "volume_per_atom_Å3": {"HSE06": 10.28, "DD-r²SCAN": 10.25, "r²SCAN": 10.33}, "bulk_modulus_GPa": {"HSE06": 232, "DD-r²SCAN": 235, "r²SCAN": 227}, "elastic_constants_in_HSE06_GPa": {"C11": 528, "C12": 115, "C13": 57, "C33": 577, "C44": 171, "C66": 207}, "band_gap_eV": {"HSE06": 3.15, "DD-r²SCAN": 3.51, "r²SCAN": 2.61}, "gap_under_pressure_meV_per_GPa": {"HSE06": 2.3, "DD-r²SCAN": 3.0, "r²SCAN": 2.3, "G₀W₀": 4.4}, "dipole_to_add_per_unit_charge_for_the_conduction_band_in_HSE06_eV": [-2.6, -2.6, 6.8, 0.0, 0.0, 0.0]}, "states": [{"charge": 1, "net_spin_μB": 0, "structure_in_HSE06": {"point_group_within_0.1_Å": "m", "in_words": "One Be has 3 C at 1.78 to 1.79 Å, and lies 0.41 Å from a site of Si, which in the perfect crystal has 4 neighbours at a mean 1.89 Å. One F has 2 Si at 1.91 Å, and lies 0.31 Å from a site of C, which in the perfect crystal has 4 neighbours at a mean 1.88 Å. The host's other largest moves are Si by 0.47 Å.", "nearest_atoms_Å": ["Be -1.06 0.61 0.32", "F 1.06 -0.61 -0.32", "C -2.27 -0.46 -0.45", "C -0.73 2.19 -0.45", "C -0.74 0.42 2.07", "Si 2.51 0.49 0.26", "Si 0.82 -2.42 0.26", "Si 0.80 -0.47 -2.80"]}, "Bader_charges_and_volumes_in_HSE06": "Be +1.67 e and 1.9 Å³; F -0.94 e and 11.9 Å³; the perfect host's C -2.86 e and 16.3 Å³; the perfect host's Si +2.86 e and 4.3 Å³", "elastic_dipole_eV": {"HSE06": [4.4, 1.9, 0.5, 0.1, -0.2, -2.2], "DD-r²SCAN": [4.2, 1.6, 0.6, 0.1, -0.1, -2.2], "r²SCAN": [4.2, 1.9, 0.6, 0.1, -0.1, -2.0]}, "relaxation_volume_Å3": {"HSE06": 1.6, "DD-r²SCAN": 1.4, "r²SCAN": 1.6}, "relaxation_volume_with_the_Fermi_level_at_the_conduction_band_Å3": {"HSE06": 1.9, "DD-r²SCAN": 1.9, "r²SCAN": 2.0}, "slopes_of_the_formation_energy": {"meV_per_%_of_biaxial_strain": {"(0 0 1)": {"HSE06": -62, "DD-r²SCAN": -57, "r²SCAN": -61}}, "meV_per_%_of_strain_under_uniaxial_stress": {"[1 0 0], [0 1 0]": {"HSE06": -40, "DD-r²SCAN": -38, "r²SCAN": -38}, "[1 1 0]": {"HSE06": 6, "DD-r²SCAN": 8, "r²SCAN": 4}}}}, {"charge": -1, "net_spin_μB": 0, "structure_in_HSE06": {"point_group_within_0.1_Å": "m", "in_words": "One Be has 3 C at 1.80 to 1.85 Å and 1 F at 1.93 Å, and lies 0.32 Å from a site of Si, which in the perfect crystal has 4 neighbours at a mean 1.89 Å. One F has 1 Si at 1.66 Å and 1 Be at 1.93 Å, and lies 0.83 Å from a site of C, which in the perfect crystal has 4 neighbours at a mean 1.88 Å.", "nearest_atoms_Å": ["Be -0.64 0.37 0.62", "F 0.64 -0.37 -0.62", "Si 1.07 -0.61 -2.20", "C -0.40 2.02 -0.06", "C -1.96 -0.65 -0.06", "C -0.35 0.21 2.44"]}, "Bader_charges_and_volumes_in_HSE06": "Be +1.68 e and 1.8 Å³; F -0.97 e and 10.4 Å³", "elastic_dipole_eV": {"HSE06": [3.3, -7.2, 13.1, -2.6, 4.5, -9.1], "DD-r²SCAN": [3.7, -7.1, 13.5, -2.8, 4.8, -9.4], "r²SCAN": [3.5, -6.8, 13.2, -2.6, 4.6, -8.9]}, "relaxation_volume_Å3": {"HSE06": 2.2, "DD-r²SCAN": 2.3, "r²SCAN": 2.4}, "relaxation_volume_with_the_Fermi_level_at_the_conduction_band_Å3": {"HSE06": 1.8, "DD-r²SCAN": 1.9, "r²SCAN": 2.0}, "slopes_of_the_formation_energy": {"meV_per_%_of_biaxial_strain": {"(0 0 1)": {"HSE06": 65, "DD-r²SCAN": 59, "r²SCAN": 56}}, "meV_per_%_of_strain_under_uniaxial_stress": {"[1 0 0], [0 1 0]": {"HSE06": -38, "DD-r²SCAN": -42, "r²SCAN": -39}, "[1 1 0]": {"HSE06": 153, "DD-r²SCAN": 153, "r²SCAN": 146}}}}], "levels": [{"transition": "(+1/-1)", "above_the_valence_band_eV": {"HSE06": 1.98, "DD-r²SCAN": 2.12, "r²SCAN": 1.56}, "growth_of_its_distance_from_the_valence_band_meV_per_GPa": {"HSE06": 2, "DD-r²SCAN": 3, "r²SCAN": 2}, "growth_of_its_distance_from_the_conduction_band_meV_per_GPa": {"HSE06": 0, "DD-r²SCAN": 0, "r²SCAN": 0}}], "agreement_of_the_methods": "Each of the defect's volumes and slopes has 3 methods. Of the 9 that aren't close to zero, they agree on every sign, and their range is a median 8% of the largest size. They agree on the order of the charges' volumes.", "series_in_HSE06": {"hydrostatic_pressure": {"volume_change_%": [-1.5, 0.0, 1.5], "pressure_GPa": [3.6, 0.0, -3.38], "band_gap_eV": [3.153, 3.146, 3.138], "charge_+1": {"change_in_formation_energy_meV": [32, 0, -39], "the_same_at_the_conduction_band_meV": [39, 0, -47], "mean_distance_from_Be_to_its_3_nearest_C_Å": [1.776, 1.787, 1.798], "mean_distance_from_F_to_its_2_nearest_Si_Å": [1.906, 1.909, 1.912]}, "charge_-1": {"change_in_formation_energy_meV": [41, 0, -51], "mean_distance_from_Be_to_its_3_nearest_C_Å": [1.809, 1.819, 1.829], "mean_distance_from_F_to_its_1_nearest_Si_Å": [1.658, 1.657, 1.655]}, "(+1/-1)_above_the_valence_band_eV": [1.988, 1.983, 1.977]}, "biaxial_strain_on_(0 0 1)": {"strain_%": [-2.0, -1.0, 0.0, 1.0, 2.0], "stress_GPa": [-13.7, -6.58, 0.0, 6.06, 11.62], "volume_change_per_unit_strain": 1.8, "band_gap_eV": [2.986, 3.073, 3.146, 3.145, 3.042], "rise_of_the_valence_top_beyond_its_mean_slope_meV": [13, 3, 0, 64, 161], "charge_+1": {"change_in_formation_energy_meV": [95, 56, 0, -11, -9], "the_same_at_the_conduction_band_meV": [-65, -17, 0, -12, -113], "mean_distance_from_Be_to_its_3_nearest_C_Å": [1.765, 1.776, 1.787, 1.798, 1.809], "mean_distance_from_F_to_its_2_nearest_Si_Å": [1.879, 1.894, 1.909, 1.924, 1.94]}, "charge_-1": {"change_in_formation_energy_meV": [-230, -90, 0, -17, -106], "mean_distance_from_Be_to_its_3_nearest_C_Å": [1.792, 1.806, 1.819, 1.833, 1.847], "mean_distance_from_F_to_its_1_nearest_Si_Å": [1.639, 1.648, 1.657, 1.666, 1.674]}, "(+1/-1)_above_the_valence_band_eV": [1.821, 1.911, 1.983, 1.98, 1.935]}, "uniaxial_stress_along_[1 0 0]_unless_another_is_named": {"strain_%": [-1.0, 0.0, 1.0], "stress_GPa": [-5.12, 0.0, 4.87], "volume_change_per_unit_strain": 0.71, "band_gap_eV": [3.04, 3.146, 3.069], "rise_of_the_valence_top_beyond_its_mean_slope_meV": [55, 0, 50], "charge_+1": {"direction": ["[1 1 0]", null, "[1 0 0]"], "change_in_formation_energy_meV": [43, 0, 3], "the_same_at_the_conduction_band_meV": [-63, 0, -74], "mean_distance_from_Be_to_its_3_nearest_C_Å": [1.779, 1.787, 1.79], "mean_distance_from_F_to_its_2_nearest_Si_Å": [1.893, 1.909, 1.909]}, "charge_-1": {"direction": ["[1 1 0]", null, "[1 0 0]"], "change_in_formation_energy_meV": [-219, 0, -96], "mean_distance_from_Be_to_its_3_nearest_C_Å": [1.811, 1.819, 1.823], "mean_distance_from_F_to_its_1_nearest_Si_Å": [1.656, 1.657, 1.661]}, "(+1/-1)_above_the_valence_band_eV": [1.852, 1.983, 1.934]}}, "run_times": ["HSE06 relaxation and search for lower states of the perfect supercell, in the DFT code (160 atoms): 21 s on one H100.", "HSE06 relaxation and search for lower states, in the DFT code, 2 runs (160 atoms): 23 to 30 s each on one H100.", "HSE06 relaxations and searches for lower states under strain of the perfect supercell, in the DFT code, 4 runs (160 atoms): 33 to 60 s each on one H200.", "HSE06 relaxations and searches for lower states under strain, in the DFT code, 2 runs (160 atoms): 139 to 149 s each on one H100.", "DD-r²SCAN relaxation and search for lower states of the perfect supercell, in the DFT code (160 atoms): 26 s on one H100.", "DD-r²SCAN relaxation and search for lower states, in the DFT code, 2 runs (160 atoms): 30 to 31 s each on one H100.", "r²SCAN relaxation and search for lower states of the perfect supercell, in the DFT code (160 atoms): 89 s on 8 vCPUs (AMD EPYC).", "r²SCAN relaxation and search for lower states, in the DFT code, 2 runs (160 atoms): 106 to 200 s each on 8 vCPUs (AMD EPYC 9755)."]}